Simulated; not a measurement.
{"material": "I4/mmm WSi₂(001) on R-3m BaNiF₆(10-10)", "family": "metals on semiconductors and insulators", "design": {"substrate": "BaNiF6", "film": "WSi2", "fit": 1}, "method": "Our DFT code. r²SCAN+rVV10 with PAW at 480 eV and a dipole correction, on two stoichiometric slabs that meet at one interface, in vacuum. A metal's slab is about 12 Å thick, and another's about 18 to 22 Å, or less in the densest crystals. The learned potential PET-MAD, with D3, thins the strained film, relaxes each slab's far face, and searches the placings of a few stored endings. It moves a magnetic metal, and some other magnets, only as a whole, and those thin as a usual metal does. For up to three pairs of endings, DFT then relaxes up to 6 Å on each side of the interface, with the rest of the film rigid, and the same atoms of each slab alone. The values are those of the pair with the highest work of separation less the cost of its two cuts, which is the potential's less what the bare slabs gain in DFT. Band edges are the unstrained bulk crystals' in HSE06, plus spin–orbit shifts from r²SCAN in VASP where an element is as heavy as Cu (in a magnet, only with Se, Br, Te or I). They are lined up by the atoms' potentials in each slab's middle, and followed to the interface along any field there. Where a metal's carriers enter r²SCAN's own bands, they are read just behind the relaxed atoms. The crystals were relaxed once beforehand in VASP's r²SCAN+rVV10, and PET-MAD ranked their faces.", "check_against_measurements": {"summary": "The barriers were compared with published measurements on 249 pairs, whatever face was measured and with a pair's two barriers related by its measured gap, and were 0.45 eV off for electrons and 0.53 for holes (root mean square), with the largest misses on wide gaps. Their differences between two substrates under one metal beat predicting none, though for electrons only narrowly without the gaps of over 5 eV, but those between two metals on one substrate didn't: they were 0.44 eV off against 0.38, though 70% of those measured at 0.2 eV or more had the right sign. The works were compared with those of 62 pairs, mostly from liquid drops on ceramics or glass and then raised by 28% (the median by which the solid metals' calculated surface energies exceed their liquids' measured surface tensions), and were 0.76 J/m² too high on average, most of all on nitrides, SiC and diamond, and their differences were worse than predicting none (1.04 against 0.54 J/m²). The dipole is unchecked. Where two metals' barriers were calculated to differ by 0.65 eV or more, the measured difference was typically a third of that, so a ranking of metals is the calculation's, and may not hold in real contacts. The 25 electron barriers that were calculated at 0.6 eV or less, with 1.5 eV or more for holes, were 0.5 eV too low on average. About a fifth of the library was added after this comparison: most of its magnets, ordered alloys and semimetals, every crystal of over 24 atoms, and those with Pr, Nd or a noble gas. Eleven electron barriers with those metals, seven of them Cr's, were then 0.77 eV off, or 0.43 without Cr on BN, which was 2.2 eV too low. Three more were stopped unfinished.", "properties": {"electron barrier": {"bar": "missed, with an error in a change of substrate of 0.63 eV, against a bar of 0.40 and 1.31 for predicting no change", "least_change_taken_as_resolved": "0.65 eV"}, "hole barrier": {"bar": "missed, with an error in a change of substrate of 0.80 eV, against a bar of 0.40 and 1.71 for predicting no change", "least_change_taken_as_resolved": "0.8 eV"}}, "failed": {"a barrier's change between two metals on one substrate": "an error of 0.44 eV, against a bar of 0.40 and 0.38 for predicting no change", "work of separation": "an error in a change of 1.04 J/m², against a bar of 0.45 and 0.54 for predicting no change"}}, "known_limit": "Against measurements of liquid metals on crystals with a gap, this method's works of separation did worse than predicting no change. They are those of ideal, clean faces, and can be many times the measured ones, above all on diamond, SiC and nitrides.", "no_result": "In the learned potential PET-MAD the two crystals' atoms mix at once, so the search found no abrupt interface.", "run_times": ["HSE06 band edges of a bulk crystal in our DFT code (8 atoms): 9 s on 16 vCPUs (AMD EPYC).", "r²SCAN+rVV10 potentials and edges of a bulk crystal in our DFT code (8 atoms): 6 s on 16 vCPUs (AMD EPYC)."]}